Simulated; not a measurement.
{"formula": "CaY2IrO6", "space_group": "P2_1/c", "property": "magnetic ground state among collinear orders", "method": {"name": "r²SCAN", "program": "The DFT code, and the DFT code for spin–orbit coupling, in r²SCAN's locally collinear form", "known_error": "On insulators without a U in our tests, it told rightly whether a magnet has a net moment or is an antiferromagnet in 124 of 135, missed measured ordered moments by 0.4 μB on average, and gave an order to 9 of 22 that really have none. Its competing phases and elements may have used one too. Put on one zero, their energies agreed within 0.13 meV per atom in nine of ten, but about one magnetic run in fifty ended in another state."}, "notes": ["The moments are spins alone, and a site's is that within a sphere whose radius is about 0.4 of its atom's shortest bond. That holds only a third to three quarters of a 4d or 5d ion's spin.", "A label such as O1 counts that element's sites, in the structure's order.", "The values with spin–orbit coupling rest on a further run, with no atom moved and the spins started along c. All the others leave it out.", "The magnetic orders were compared without spin–orbit coupling, which is strong on Ir, and can change which is lowest."], "caution": "Some of these results are doubtful; see the notes after them.", "values": {"magnetic_order": "antiferromagnetic", "kind_of_order_is_decided_in_this_method": false, "net_moment_μB_per_formula_unit": 0.0, "site_moments_μB": {"Ir": [0.48, -0.48], "O1": [0.06, -0.06], "O2": [0.05, -0.05]}, "with_spin_orbit": {"sizes_of_spin_moments_μB": {"Ir": 0.06}}, "without_it_on_the_same_k_points": {"sizes_of_spin_moments_μB": {"Ir": 0.49}}, "list_of_orders": [{"order": "spins opposed in all of the Ir–Ir pairs at 5.46 Å, all at 5.62 Å and none at 5.81 Å", "energy_meV_per_magnetic_atom": -0.1}, {"order": "spins opposed in all of the Ir–Ir pairs at 5.46 Å, half at 5.62 Å and none at 5.81 Å", "energy_meV_per_magnetic_atom": -0.1}, {"order": "parallel spins", "energy_meV_per_magnetic_atom": 0}, {"order": "spins opposed in all of the Ir–Ir pairs at 5.46 Å, none at 5.62 Å and none at 5.81 Å", "energy_meV_per_magnetic_atom": 0.0}, {"order": "the ground state's order (spins opposed in all of the Ir–Ir pairs at 5.46 Å, half at 5.62 Å and all at 5.81 Å)", "energy_meV_per_magnetic_atom": 0.3}]}, "structure": {"cell": {"a": 5.459, "b": 5.807, "c": 9.692, "beta": 124.71}, "sites": [["Y", "4e", 0.2271, 0.0668, 0.7453], ["Ca", "2a", 0, 0, 0], ["Ir", "2d", 0.5, 0, 0.5], ["O", "4e", 0.1382, 0.1735, 0.4419], ["O", "4e", 0.259, 0.7077, 0.4232], ["O", "4e", 0.4094, 0.0745, 0.2667]], "relaxed_in": "r²SCAN", "starting_structure": "a guess, made by putting other elements into a known structure and scaling its cell"}, "ground_state": {"method": "r²SCAN", "program": "The DFT code, and the DFT code for spin–orbit coupling, in r²SCAN's locally collinear form", "energy_above_hull_meV_per_atom": 95}, "notes_on_the_results": {"notes": ["By their coarse meshes of k-points, the list's energies can be several meV off.", "The lowest orders that were compared lie within 1 meV per magnetic atom of each other, so in this method the crystal would order only below about 10 K, if at all, unless other pairs of spins couple more strongly.", "The crystal's relaxation moved far from the starting structure.", "The magnetic order is undecided, since the lowest states are too close to rank with confidence. One of them has a net moment of 1.0 μB per formula unit, and the values are for another. Spins are opposed in all of the Ir–Ir pairs at 5.46 Å and in half at 5.62 Å. The spins form alternating (1 1 −1) layers, 4.0 Å apart.", "This is the lowest state found from nine collinear starts. The list's distances and energies, per Ir, are from rougher runs with fewer k-points, on the structure relaxed from parallel spins. With the two compared states relaxed and with the full k-points, this state lies 0.6 meV per Ir below parallel spins. The order that is lowest in the list has no final run to set against this one, so the pattern of the opposed spins is in doubt. The gap depends on the order: in r²SCAN and on the same k-points, another state, with a net moment of 1.0 μB per formula unit, has a gap that is 0.19 eV narrower. The list leaves out further states, from +0.6 up. In the list, the state at 0 is a metal.", "Without a U, the gap in r²SCAN of a compound with moments on an open d shell can be several times too narrow.", "The two runs' gaps are 0.47 eV with the coupling and 0.30 eV without it, and the gap that is given adds that change to the ground state's own.", "With spin–orbit coupling, Ir's spin density can point many ways within each atom, and r²SCAN has no unique form for that. The run with it takes the locally collinear form, which follows the spin's direction at each point. The gap and Ir's spin can depend strongly on that choice, and on the code. The projected form, which is the DFT code's default and takes only the spin along one axis, tends to give narrower gaps, and the multicollinear form wider ones. None is known to be the most accurate.", "The integral of the spin density's size, whatever its direction, is 1.03 μB per formula unit with the coupling and 1.05 without it."]}}